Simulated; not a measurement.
{"property": "migration barrier, by several methods", "host": "La2O3", "host_structure": "hexagonal", "defect": "vacancy of O", "charge": 2, "unpaired_electrons": 0, "definition": "One hop of an atom of O into the fully charged vacancy, over the second shortest distance between two sites of that element (in r²SCAN's perfect crystal, 3.14 Å), counted from the lower of its two ends. It had one elastic band, and no other path or form was sought, so it needn't be the barrier to long-range diffusion. That charge needn't be the stable one. This hop joins a 4-fold and a 6-fold coordinated site. This hop runs at 46° to the c axis, which lies along z.", "in_every_method": "The structures are r²SCAN's, in fixed supercells on the host's r²SCAN lattice, and the other methods' values are at those. A method shares the doubts of those that it builds on. There is no zero-point, thermal or spin–orbit term, and the two functionals have no added dispersion term. The supercells have no spin polarisation. A charged cell has a uniform background, and no correction, which would nearly cancel in a barrier.", "check_against_measurements": "The measured barriers were in cubic halides, LiH, MgO and SrTiO₃, and all but one were under 1 eV, so they say little of other oxides, nitrides or higher charges, whose errors may be several times as large.", "methods": [{"method": "r²SCAN", "program": "dft", "how": "Plane-wave PAW DFT at 520 eV, in 240 sites. The structures were relaxed with Γ alone, and the value is from single points with one mean-value k-point.", "known_error": "It missed 18 measured barriers of vacancies in simple salts and oxides by 0.10 eV on average (at worst 0.34 too low).", "barrier_eV": 0.5, "energies_of_the_band's_images_as_relaxed_eV": [0.0, 0.13, 0.38, 0.47, 0.45, 0.5, 0.5]}, {"method": "HSE06", "program": "dft", "how": "r²SCAN's value, plus the change from r²SCAN to HSE06 in self-consistent single points, in 90 sites at 520 eV with 2×2×2 k-points.", "known_error": "It missed 18 measured barriers of vacancies in simple salts and oxides by 0.12 eV on average (at worst 0.38 too low).", "barrier_eV": 0.44}, {"method": "RPA+ on r²SCAN's orbitals", "program": "dft", "how": "r²SCAN's value, plus the change from r²SCAN to exact exchange with random-phase correlation and a local short-range correction, evaluated once on r²SCAN's orbitals. That is for the whole cell of 90 sites at 500 eV, without the cores' correlation, at the one k-point (½, ½, 0).", "known_error": "It missed 18 measured barriers of vacancies in simple salts and oxides by 0.09 eV on average (at worst 0.33 too low). Another k-point moved its change by up to 0.24 eV in a test with a small gap, and by 0.03 or less in four others.", "barrier_eV": 0.57, "each_run_with_its_scf": ["31.0 minutes on 32 vCPUs, with 26 GiB", "40.0 minutes on 32 vCPUs, with 26 GiB"]}, {"method": "RPA+ on HSE06's orbitals", "program": "dft", "how": "HSE06's value, plus the change from HSE06 to exact exchange with random-phase correlation and a local short-range correction, evaluated once on HSE06's orbitals. That is for the whole cell of 90 sites at 500 eV, without the cores' correlation, at the one k-point (½, ½, 0).", "known_error": "It missed 18 measured barriers of vacancies in simple salts and oxides by 0.09 eV on average (at worst 0.34 too low). Other k-points moved its change by up to 0.05 eV in five hops in Si and Ge.", "barrier_eV": 0.57, "each_run_with_its_scf": ["44.3 minutes on 32 vCPUs, with 42 GiB", "47.1 minutes on 32 vCPUs, with 42 GiB"]}, {"method": "CCSD(T) embedded in RPA+", "program": "dft", "how": "The value in RPA+ on HSE06's orbitals, plus the change when coupled cluster with singles, doubles and perturbative triples replaces it for 64 electrons on and around 1 O and 7 La, in the same cell and at the same k-point. It keeps about 8 to 11 virtual natural orbitals for each occupied one, with an MP2 correction for more. The rest of the crystal stays in RPA+.", "known_error": "It missed 18 measured barriers of vacancies in simple salts and oxides by 0.09 eV on average (at worst 0.34 too low). A larger region or more virtual orbitals moved it by up to 0.03 eV in five simple closed-shell hops.", "barrier_eV": 0.54, "each_run_with_its_scf_and_rpa": ["99.3 minutes on 32 vCPUs, with 42 GiB", "89.6 minutes on 32 vCPUs, with 42 GiB"]}], "warnings_in_those_runs": {"correlation_precision": "With these settings, the correlated method runs partly below double precision."}, "structures": {"about": "r²SCAN's places in the smaller cell, in Å, of the atoms near the change, at the minimum and then at the saddle, where like atoms are paired by nearness. A star marks CCSD(T)'s region.", "unit_cell_ang": [[3.936, 0.0, 0.0], [-1.968, 3.408, 0.0], [0.0, 0.0, 6.124]], "supercell_ang": [[-5.904, 10.225, 0.0], [-5.904, -10.225, 0.0], [0.0, 6.817, 12.248]], "atoms": ["O* 0.00 0.00 0.00 → 1.67 -0.96 -1.47", "La* -0.27 -2.24 -1.26 → -0.20 -2.34 -1.33", "La* 1.80 1.35 -1.26 → 1.93 1.34 -1.33", "La* 3.88 -2.24 -1.26 → 3.79 -2.19 -1.34", "La* 1.80 -1.04 1.66 → 1.93 -1.12 1.60", "La* -2.14 1.24 -1.37 → -2.27 1.31 -1.37", "La* -2.14 -1.04 1.66 → -2.27 -1.11 1.65", "La* -0.17 2.38 1.66 → -0.17 2.52 1.65", "O 3.61 0.00 0.00 → 3.94 0.14 0.18", "O 1.80 -3.12 0.00 → 1.85 -3.48 0.18", "La 1.80 -1.04 -4.75 → 1.78 -1.03 -4.50", "O 1.80 1.04 -3.64 → 1.81 1.20 -3.72", "O -2.15 -1.04 -2.01 → -2.06 -0.99 -1.81", "O -0.17 2.38 -2.01 → -0.17 2.28 -1.81", "O 0.00 -2.08 -3.64 → -0.14 -2.17 -3.72", "O -0.18 -2.19 2.30 → -0.17 -2.07 2.05", "O 1.80 1.25 2.30 → 1.71 1.18 2.05", "O 3.61 -2.08 -3.64 → 3.68 -2.13 -3.74"]}, "run_times": ["r²SCAN relaxation of the crystal, in the DFT code (5 atoms): 18 s on 16 vCPUs (AMD EPYC).", "r²SCAN relaxation, in the DFT code, 4 runs (89 to 239 atoms): 22 to 113 s each on 16 vCPUs (AMD EPYC).", "r²SCAN elastic band, in the DFT code, 2 runs (89 to 239 atoms): 90 to 247 s each on 32 vCPUs (AMD EPYC).", "r²SCAN single point, in the DFT code, 4 runs (89 to 239 atoms): 39 to 115 s each on 16 vCPUs (AMD EPYC).", "HSE06 single point, in the DFT code, 2 runs (89 atoms): 170 to 171 s each on 16 vCPUs (AMD EPYC).", "RPA+ single point on r²SCAN's orbitals, in the DFT code, 2 runs (89 atoms): 1,860 to 2,400 s each on 32 vCPUs (AMD EPYC).", "RPA+ single point on HSE06's orbitals, in the DFT code, 2 runs (89 atoms): 2,660 to 2,829 s each on 32 vCPUs (AMD EPYC).", "CCSD(T) within RPA+ single point on HSE06's orbitals, in the DFT code, 2 runs (89 atoms): 5,377 to 5,957 s each on 32 vCPUs (AMD EPYC)."]}